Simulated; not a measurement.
{"reaction": "AlF3 + GeH3 → AlF2 + GeH3F", "what": "Abstraction in the gas: GeH3 takes F from Al.", "about": "One reaction of two uncharged molecules in the gas. The first is a precursor for atomic layer or chemical vapour deposition, a fragment of one or the product of its earlier exchanges, and the other a co-reactant, etchant, by-product or radical that it may meet. Such reactions run where doses overlap, and are only analogues of those on a surface. The reaction was listed by rule, so the same pair may react faster in another way, and its molecules may never have been made. Each is taken as a monomer, though some, such as BH3 and many of Al's, dimerise. Formulas show which atoms are joined, and no multiple bonds.", "method": {"program": "PySCF 2.15.1, in Gaussian basis sets with density fitting. Elements beyond Kr have scalar-relativistic core potentials, and lighter ones no relativity.", "search": "The learned potential OrbMol-v2 searched each molecule's shapes, conformers and spins. It sought the path from random guesses with the bonds half made, and by drawing the free molecules together, and followed each saddle down on both sides. Isomers of one complex are taken to interconvert freely.", "structures": "The lowest few forms of each molecule and the lowest path's saddles were relaxed in ωB97X-D3(BJ), in def2-TZVP with def2-SVP on C and H. So were that path's intermediates, and the reactants' complex and the deepest one where the potential binds them by over 34 kJ/mol, in one whole spin. That functional also gave the harmonic vibrations (by finite differences), the dipoles, the Mayer bond orders and the Hirshfeld charges, whose free atoms are spherical, spin-restricted Hartree–Fock ones.", "energies": "Single points on those structures in def2-TZVPD, with no counterpoise correction. ωB97M-V is the main method, and each molecule has the spin that is lowest in it. Open shells are unrestricted, and so is a singlet saddle, pair's complex or molecule with a partly filled d shell, where ωB97X-D3(BJ) finds that lower. Those states were tested for stability only in that functional, from which the others start. The d⁰ molecules of Cr, Ru and Os were tested too, unless a doubt says otherwise, but are taken as open shells only where all four functionals prefer that by 8 kJ/mol or more, since exact exchange favours it. Other singlet molecules are restricted and untested. r²SCAN has no exact exchange, and usually puts barriers too low. Spin–orbit coupling is left out, but for the levels of free O, OH and halogen atoms, which are from separate first-order PBE0 runs in our DFT code.", "CCSD(T)": "On restricted Hartree–Fock orbitals with a frozen core, in def2-TZVPP, plus MP2's change on going to def2-QZVPP. It isn't extrapolated to a complete basis. Transition metals' outer s and p shells, and the d shells of Ga to Br and In to I, are correlated in these valence bases with no counterpoise correction, which overbinds their saddles and complexes (by up to 26 kJ/mol, or 39%, in a few tests in MP2).", "thermal_terms": "Ideal gases at 1 bar, of rigid rotors with unscaled harmonic vibrations, each in one conformer. The entropy of modes under about 100 cm⁻¹ is damped by Grimme's formula. All the methods share these terms.", "rates": "Transition-state theory from the free reactants over each saddle, with Eckart's tunnelling. That is in series with their meeting, as hard spheres 5 Å across, and with the products' parting, by detailed balance with such a meeting (or for a single product, with its falling apart at kT/h). They're forward rates, in the limit of high pressure, with any complex in a steady state. An error of 10 kJ/mol changes one eightfold at 300 °C. The shared entropies' error can be tenfold too, and isn't in the spread."}, "known_errors": ["Against measurements on small molecules, ωB97M-V missed three of our five marks. Its reaction enthalpies are off by 7 kJ/mol on average (8%) in 27 cases with no transition metal, which passed, and by 20 (24%) in 14 with one, which missed. Its 16 rates of abstraction are off threefold on average, which passed. Its 12 other rates are off twentyfold, and their changes between like cases by 106%, which missed. The worst are its only two of transition metals: Ti(NMe2)4 with NH3 is ten million times too slow, for no known reason, and Fe(CO)4 with H2, which changes spin, 20,000 times too fast. Its 20 activation energies are off by 7 kJ/mol (42%), which missed. In that order CCSD(T), which lacks that Ti case, is off by 6%, 16%, elevenfold, eightfold and 21%. Four more cases have no calculated rate. Nearly all the rates are of silanes and germanes, and none is of Mo, W, Ru, Rh or Ir, nor of an exchange between centres, a silylation, an addition to an oxo or a transfer of O.", "In 47 random cases with a rate, most of them small, a separate search from other random starts gave one over ten times higher in 1 (2%), by 300,000 times, and over ten times lower in 2.", "DFT refines only the potential's lowest saddle for a stage, unless that fails. "], "molecules": {"AlF3": {"spin": "singlet", "reacting_bonds": ["Al–F 1.64 Å, order 1.15"], "charges_e": ["Al +0.86"], "dipole_D": 0.0, "symmetry_number": 6}, "GeH3": {"spin": "doublet", "dipole_D": 0.02, "symmetry_number": 3}, "AlF2": {"spin": "doublet", "charges_e": ["Al +0.60"], "dipole_D": 1.82, "symmetry_number": 2}, "GeH3F": {"spin": "singlet", "reacting_bonds": ["Ge–F 1.75 Å, order 0.92"], "charges_e": ["Ge +0.41"], "dipole_D": 2.18, "symmetry_number": 3}}, "reaction_enthalpy_at_298_K_kJ_mol": {"ωB97M-V": 119.4, "PW6B95-D3(BJ)": 106.4, "PBE0-D3(BJ)": 105.0, "r²SCAN-D4": 111.2, "CCSD(T)": 120.0, "range": "15.0 kJ/mol, 13% of their mean size", "signs": "agree"}, "of_which_zero_point_kJ_mol": 5.0, "reaction_entropy_at_298_K_J_mol_K": 10.1, "ωB97M-V_reaction_free_energy_at_1_bar_kJ_mol": {"100 °C": 115.7, "200 °C": 114.8, "300 °C": 114.0, "400 °C": 113.3}, "paths": [{"whole_spin": "doublet", "tries": 240, "path": "The lowest found. A lower one may exist.", "stages": [{"saddle_between": "the reactants' complex and the products' complex, by descents in DFT", "imaginary_mode_cm-1": "88i", "enthalpy_over_the_free_reactants_at_298_K_kJ_mol": {"ωB97M-V": 62.8, "PW6B95-D3(BJ)": 44.8, "PBE0-D3(BJ)": 41.2, "r²SCAN-D4": 41.1, "CCSD(T)": 61.1, "range": "21.7 kJ/mol, 43% of their mean size", "signs": "agree"}, "of_which_zero_point_kJ_mol": 8.3, "entropy_at_298_K_J_mol_K": -139.2, "parting": ["Al–F 1.88 Å, order 0.48"], "forming": ["Ge–F 1.87 Å, order 0.57"], "other_bonds_between_the_two": ["Al–Ge 3.01 Å, order 0.30"], "charge_on_the_first_reactants_atoms_e": -0.33, "spin_on_them": 0.79, "structure_Å": "Al 0.00 0.00 0.00; F 1.27 1.12 -0.82; F 0.25 -1.48 -0.71; F -1.44 0.77 -0.28; Ge 2.46 1.66 0.52; H 1.66 2.49 1.52; H 3.34 2.50 -0.40; H 3.14 0.41 1.06"}], "lowest_complexes_found": [{"what": "the reactants' complex", "enthalpy_over_the_free_reactants_at_298_K_kJ_mol": {"ωB97M-V": -28.7, "PW6B95-D3(BJ)": -40.2, "PBE0-D3(BJ)": -41.9, "r²SCAN-D4": -43.4, "range": "14.7 kJ/mol, 38% of their mean size", "signs": "agree"}, "entropy_at_298_K_J_mol_K": -123.1, "parting": ["Al–F 1.65 Å, order 1.09"], "forming": ["Ge–F 3.37 Å, order 0.00"], "other_bonds_between_the_two": ["Al–Ge 2.79 Å, order 0.37"], "charge_on_the_first_reactants_atoms_e": -0.26, "spin_on_them": 0.29}]}], "rates": {"°C": [100, 200, 300, 400], "log10_rate_constant_cm3_per_molecule_and_s": {"ωB97M-V": [-25.6, -22.1, -19.8, -18.5], "PW6B95-D3(BJ)": [-23.8, -20.6, -18.6, -17.3], "PBE0-D3(BJ)": [-23.6, -20.5, -18.5, -17.1], "r²SCAN-D4": [-24.5, -21.2, -19.0, -17.5], "CCSD(T)": [-25.7, -22.2, -19.9, -18.4], "range": [2.1, 1.7, 1.4, 1.4]}, "ωB97M-V_log10_chance_per_collision": [-16.2, -12.7, -10.5, -9.1], "ωB97M-V_limited_at_300_°C_by": "the products' parting, so this is only a ceiling, and the need to line up can make the real rate far lower", "ωB97M-V_tunnelling_factor_at_the_highest_saddle": [1.0, 1.0, 1.0, 1.0]}, "run_times": ["search over shapes, conformers and spins, with the learned potential OrbMol-v2, 4 runs (3 to 5 atoms): 11 to 14 s each on 4 vCPUs (AMD EPYC, Intel Xeon).", "ωB97X-D3(BJ) relaxations and vibrations, and single points in four functionals, in PySCF, 4 runs (3 to 5 atoms): 32 to 65 s each on 4 vCPUs (AMD EPYC, Intel Xeon).", "search for a reaction's path, with the learned potential OrbMol-v2, 2 runs (8 atoms): 135 to 278 s each on 16 vCPUs (AMD EPYC).", "ωB97X-D3(BJ) saddle search and vibrations, and single points in four functionals, in PySCF (8 atoms): 748 s on 8 vCPUs (AMD EPYC).", "ωB97X-D3(BJ) relaxation of a complex, its vibrations, and single points in four functionals, in PySCF (8 atoms): 491 s on 8 vCPUs (Intel Xeon).", "CCSD(T) in a triple-zeta basis, and MP2 in that and a quadruple-zeta one, in PySCF (8 atoms): 1,614 s on 16 vCPUs (AMD EPYC).", "CCSD(T) in a triple-zeta basis, and MP2 in that and a quadruple-zeta one, in PySCF, 4 runs (3 to 5 atoms): 43 to 179 s each on 4 vCPUs (AMD EPYC, Intel Xeon)."]}